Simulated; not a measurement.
{"material": "amorphous Si₈₀Y₁₅Ti₅ oxynitride with 38% N", "family": "silicate, aluminate and oxynitride glasses", "design": {"Al": 0, "Mg": 0, "Sr": 0, "La": 0, "Y": 15, "Sc": 0, "Ta": 0, "Ti": 5, "nitrogen": 38}, "nominal_atomic_percent": {"Si": 30.56, "Y": 5.73, "Ti": 1.91, "O": 38.31, "N": 23.48}, "method": "One small cell of this glass, which a learned potential quenched from the melt. r²SCAN in the DFT code relaxed the atoms without spin, in a cell whose volume the potential had set, and HSE06 was run on the result. A gap lies between a cell's highest filled and lowest empty levels at Γ, so tail and defect states count. The formation energy is from the elements' crystals and O₂ and N₂ molecules, with no correction. The quench is many orders of magnitude faster than any real melt's, and the glass has no hydrogen or pores, so a deposited film may be denser or lighter. This composition may crystallise, unmix or lose nitrogen when it is really melted.", "check_against_measurements": "None of these values has been checked against measurements.", "atoms_in_the_cell": {"N": 19, "O": 31, "Si": 25, "Ti": 1, "Y": 5}, "shows_crystalline_order": false, "formation_energy_ev_per_atom": -2.292, "r2scan_gap_ev": 2.479, "hse06_gap_ev": 3.623, "relaxation": {"converged": true, "steps": 8, "energy_change_ev": -0.124, "largest_force_left_ev_per_angstrom": 0.066}, "structure_from_the_learned_potential": {"cubic_cell_side_angstrom": 10.144, "positions_angstrom": {"N": [[7.995, 9.299, 8.941], [1.422, 2.801, 7.385], [1.883, 1.714, 4.636], [6.039, 2.463, 9.727], [2.362, 3.703, 9.975], [2.094, 9.171, 6.15], [3.008, 1.363, 9.439], [5.283, 8.714, 5.047], [5.925, 7.581, 10.008], [6.806, 0.39, 6.683], [5.985, 2.729, 2.085], [0.446, 10.026, 3.819], [4.864, 4.906, 0.502], [2.548, 4.471, 5.277], [9.428, 9.375, 6.409], [6.865, 4.636, 7.911], [5.171, 10.132, 0.777], [9.609, 4.3, 8.621], [4.12, 3.173, 7.253]], "O": [[8.864, 1.65, 7.795], [6.417, 7.349, 7.446], [3.357, 6.325, 8.233], [5.647, 1.12, 4.259], [0.355, 1.956, 9.751], [2.967, 4.531, 2.572], [7.779, 9.867, 4.275], [9.281, 7.759, 4.143], [7.735, 0.923, 0.988], [7.559, 2.918, 4.405], [0.888, 9.054, 8.624], [0.519, 7.272, 0.403], [1.061, 6.082, 3.558], [0.675, 7.019, 7.068], [7.705, 5.87, 5.646], [3.079, 9.408, 3.649], [7.573, 4.594, 0.433], [2.485, 9.219, 0.544], [5.079, 7.974, 2.405], [3.535, 6.793, 4.135], [8.324, 6.606, 9.119], [7.605, 8.6, 1.437], [4.995, 5.626, 6.2], [9.75, 2.426, 2.967], [1.745, 1.621, 1.85], [2.786, 6.239, 0.617], [9.956, 9.663, 0.815], [5.082, 3.594, 4.673], [8.893, 4.95, 3.292], [10.069, 3.621, 5.233], [4.083, 9.029, 8.64]], "Si": [[10.07, 2.693, 8.347], [8.991, 3.483, 3.913], [1.805, 2.095, 0.32], [8.099, 4.943, 9.024], [2.924, 2.737, 8.349], [6.165, 1.413, 0.888], [6.133, 3.794, 0.656], [1.506, 3.062, 5.646], [5.924, 8.615, 1.203], [2.535, 5.509, 3.837], [8.388, 9.717, 0.449], [0.866, 1.444, 3.22], [0.755, 8.682, 7.042], [6.045, 2.615, 3.791], [6.563, 5.809, 6.743], [9.254, 9.314, 4.64], [0.988, 8.804, 0.076], [4.17, 4.202, 5.891], [1.987, 10.037, 4.721], [4.263, 8.27, 3.788], [6.35, 10.034, 5.112], [3.248, 4.682, 0.977], [3.716, 9.999, 9.863], [7.176, 7.753, 8.86], [8.282, 0.081, 7.43]], "Ti": [[4.352, 6.534, 9.731]], "Y": [[6.287, 2.458, 7.586], [4.057, 7.964, 6.79], [9.78, 5.998, 5.389], [9.453, 6.753, 2.238], [1.211, 5.828, 8.965]]}}, "structure_relaxed_by_dft": {"cubic_cell_side_angstrom": 10.144, "positions_angstrom": {"N": [[7.996, 9.302, 8.938], [1.408, 2.792, 7.374], [1.846, 1.708, 4.639], [6.032, 2.458, 9.733], [2.324, 3.725, 10.007], [2.094, 9.141, 6.128], [3.006, 1.389, 9.446], [5.279, 8.72, 5.037], [5.928, 7.557, 10.009], [6.811, 0.385, 6.671], [6.017, 2.726, 2.09], [0.443, 10.005, 3.798], [4.856, 4.861, 0.531], [2.562, 4.489, 5.284], [9.434, 9.367, 6.401], [6.841, 4.651, 7.938], [5.184, 10.132, 0.764], [9.604, 4.3, 8.613], [4.119, 3.164, 7.247]], "O": [[8.86, 1.641, 7.795], [6.394, 7.344, 7.463], [3.384, 6.3, 8.219], [5.667, 1.112, 4.248], [0.346, 1.948, 9.746], [2.951, 4.547, 2.581], [7.786, 9.855, 4.257], [9.275, 7.738, 4.168], [7.752, 0.952, 0.977], [7.576, 2.917, 4.426], [0.896, 9.078, 8.629], [0.531, 7.262, 0.409], [1.052, 6.077, 3.581], [0.673, 7.024, 7.102], [7.694, 5.883, 5.676], [3.087, 9.429, 3.631], [7.582, 4.599, 0.437], [2.481, 9.23, 0.542], [5.064, 7.97, 2.39], [3.524, 6.814, 4.123], [8.338, 6.607, 9.091], [7.597, 8.623, 1.439], [4.997, 5.619, 6.187], [9.728, 2.42, 2.962], [1.739, 1.624, 1.853], [2.818, 6.236, 0.579], [9.952, 9.645, 0.826], [5.102, 3.574, 4.696], [8.857, 4.949, 3.28], [10.094, 3.658, 5.205], [4.079, 9.097, 8.605]], "Si": [[10.05, 2.686, 8.343], [8.991, 3.489, 3.911], [1.789, 2.115, 0.323], [8.092, 4.952, 9.028], [2.917, 2.74, 8.329], [6.171, 1.412, 0.895], [6.153, 3.787, 0.66], [1.513, 3.072, 5.632], [5.917, 8.604, 1.189], [2.534, 5.525, 3.846], [8.381, 9.73, 0.442], [0.837, 1.438, 3.216], [0.761, 8.688, 7.05], [6.068, 2.608, 3.8], [6.549, 5.806, 6.758], [9.249, 9.303, 4.633], [0.986, 8.798, 0.074], [4.175, 4.2, 5.894], [1.985, 10.022, 4.71], [4.262, 8.285, 3.779], [6.364, 10.027, 5.106], [3.245, 4.684, 0.995], [3.716, 10.017, 9.858], [7.178, 7.752, 8.862], [8.283, 0.071, 7.412]], "Ti": [[4.389, 6.473, 9.717]], "Y": [[6.284, 2.458, 7.596], [4.065, 7.987, 6.794], [9.755, 5.998, 5.449], [9.471, 6.744, 2.276], [1.25, 5.81, 8.957]]}}, "run_times": ["a learned potential's quench at 7 K/ps in LAMMPS, 4 melts to a run, 4 runs (398 to 403 atoms): 3,973 to 6,467 s each on 4 vCPUs (AMD EPYC).", "a learned potential's quench of 6 small cells in LAMMPS (81 atoms): 376 s on 4 vCPUs (AMD EPYC).", "r²SCAN relaxation, 6 runs (76 to 81 atoms): 21 to 62 s each on 16 vCPUs (AMD EPYC, Intel Xeon).", "r²SCAN single point, 6 runs (76 to 81 atoms): 6 to 11 s each on 16 vCPUs (AMD EPYC, Intel Xeon).", "HSE06 single point, 6 runs (76 to 81 atoms): 12 to 38 s each on 16 vCPUs (AMD EPYC, Intel Xeon)."]}